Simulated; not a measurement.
{"formula": "BaSrTi2O6", "space_group": "Fm-3m", "property": "relaxed structure and ground state", "method": {"name": "BEEF-vdW", "program": "VASP 6.6.1", "in_general": "The crystal is relaxed with density functional theory in VASP, a plane-wave PAW code, using BEEF-vdW, a nonlocal van der Waals functional that was trained on molecules, solids and surfaces, with spin. DFT starts from a learned potential's guess (PET-MAD or PET-OMat) where that lies near the starting structure, and from the starting structure too where the guess goes far. A few collinear magnetic orders are tried wherever a moment survives, and the relaxation keeps the starting symmetry unless such an order lowers it. All this is at 0 K, for perfectly ordered crystals, without zero-point energy, spin–orbit coupling or a Hubbard U. VASP gives the energies, forces and stresses, and our own optimiser moves the atoms and the cell, with the stress corrected for the finite cutoff.", "caveats": ["The real crystal has Ba and Sr at random. This is an ordered cubic model of it, in which they alternate."]}, "values": {"volume_Å3_per_atom": 12.74, "density_g_per_cm3": 5.43, "formation_energy_eV_per_atom": -3.155, "band_gap_eV": 1.81, "least_direct_gap_eV": 1.81, "magnetic_order": "none"}, "structure": {"cell": {"a": 7.987}, "sites": [["Ba", "4a", 0, 0, 0], ["Sr", "4b", 0.5, 0.5, 0.5], ["Ti", "8c", 0.25, 0.25, 0.25], ["O", "24d", 0, 0.25, 0.25]], "relaxed_in": "BEEF-vdW", "starting_structure": "a guess, made by putting Sr on some of the Ba sites of a supercell of BaTiO3", "before_relaxation": {"space_group": "Fm-3m", "cell": {"a": 7.899}, "sites": [["Ba", "4a", 0, 0, 0], ["Sr", "4b", 0.5, 0.5, 0.5], ["Ti", "8c", 0.25, 0.25, 0.25], ["O", "24d", 0, 0.25, 0.25]]}}, "notes_on_the_results": {"notes": ["Relaxed BaSrTi₂O₆: space group Fm-3m, 10 atoms in the primitive cell, 12.74 Å³ per atom, 5.43 g/cm³", "Neighbours: Ba has 12 O at 2.82 Å [BaO₁₂ cuboctahedron]. Sr has 12 O at 2.82 Å [SrO₁₂ cuboctahedron]. Ti has 6 O at 2.00 Å [TiO₆ octahedron]. O has 2 Ti at 2.00 Å (180° apart), 2 Ba at 2.82 Å and 2 Sr at 2.82 Å. The shortest Ba–Ti distance is 3.46 Å, Sr–Ti 3.46 Å, Ba–Sr 3.99 Å and Ti–Ti 3.99 Å.", "Formation energy: −3.155 eV per atom, from bcc Ba (space group Im-3m), fcc Sr (space group Fm-3m), hcp Ti (space group P6_3/mmc) and O₂ molecules.", "Magnetism: no moments survive from a start with parallel spins.", "Band gap (BEEF-vdW): 1.81 eV, direct, at Γ."]}, "run_times": {"this_calculation": ["The learned potential PET-MAD, first guess at the structure, which DFT may not use (10 atoms): 14 s on 4 vCPUs (AMD EPYC).", "VASP, BEEF-vdW single point, 2 runs (10 atoms): 45 s (4×4×4 k-mesh, spin-polarised, light settings) and 86 s (6×6×6 k-mesh) on 16 vCPUs.", "The learned potential PET-OMat, finite-difference Hessian to precondition DFT's relaxation (10 atoms): 13 s on 4 vCPUs (AMD EPYC).", "VASP, BEEF-vdW relaxation (10 atoms, 4×4×4 k-mesh, 3 steps): 76 s on 16 vCPUs (AMD EPYC).", "VASP, BEEF-vdW single point with band energies (10 atoms, 4×4×4 k-mesh, bands at 34 k-points): 70 s on 16 vCPUs (AMD EPYC).", "Together these used 76 vCPU-minutes."]}}